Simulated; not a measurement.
{"reaction": "Hf(CH3O)(MeCp)2(CH3) + SiH(NH2)3 → HfH(CH3O)(MeCp)2 + Si(CH3)(NH2)3", "site": "SiH(NH2)3 stands for a hydride on nitride. The surface is silicon nitride.", "what": "Exchange. It breaks Hf–C and Si–H, and makes Hf–H and Si–C.", "abbreviations": {"MeCp": "methylcyclopentadienyl, C6H7"}, "about": "In area-selective deposition, unwanted growth often starts at a few sites or flaws of the surface that should stay bare. This is one first reaction at such a site, of a precursor, a fragment of one, an inhibitor, a co-reactant or a by-product. The second reactant is a small molecule that stands for one site of a surface, and its other groups only cap the bonds that would go on into the solid. It's free in the gas, so it lacks the solid's stiffness, crowding and neighbouring sites, and a cap that bends round and binds can set a value or a trend. Each molecule is taken as a monomer, though some dimerise, as many of Al's do. The entropies and rates are those of two free molecules, so they don't give a chance of sticking to a surface. The reaction was listed by rule, so the same pair may react faster in another way, and its molecules may never have been made. A complex may be held by a cap, and needn't be the lowest. Formulas show which atoms were joined at the start, and no multiple bonds.", "method": {"program": "PySCF 2.15.1, in Gaussian basis sets with density fitting. Elements beyond Kr have scalar-relativistic core potentials, and lighter ones no relativity.", "search": "The learned potential OrbMol-v2 searched each molecule's shapes, conformers and spins. It sought the path from random guesses with the bonds half made, and by drawing the free molecules together, and followed each saddle down on both sides. Isomers of one complex are taken to interconvert freely.", "structures": "The lowest few forms of each molecule and the lowest path's saddles were relaxed in ωB97X-D3(BJ), in def2-TZVP with def2-SVP on C and H. So were that path's intermediates, and the reactants' complex and the deepest one where the potential binds them by over 34 kJ/mol, in one whole spin. That functional also gave the harmonic vibrations (by finite differences), the dipoles, the Mayer bond orders and the Hirshfeld charges, whose free atoms are spherical, spin-restricted Hartree–Fock ones.", "energies": "Single points on those structures in def2-TZVPD, with no counterpoise correction. ωB97M-V is the main method, and each molecule has the spin that is lowest in it. Open shells are unrestricted, and so is a singlet saddle, pair's complex or molecule with a partly filled d shell, where ωB97X-D3(BJ) finds that lower. Those states were tested for stability only in that functional, from which the others start. The d⁰ molecules of Cr, Ru and Os were tested too, unless a doubt says otherwise, but are taken as open shells only where all four functionals prefer that by 8 kJ/mol or more, since exact exchange favours it. Other singlet molecules are restricted and untested. r²SCAN has no exact exchange, and usually puts barriers too low. Spin–orbit coupling is left out, but for the levels of free O, OH and halogen atoms, which are from separate first-order PBE0 runs in our DFT code.", "thermal_terms": "Ideal gases at 1 bar, of rigid rotors with unscaled harmonic vibrations, each in one conformer. The entropy of modes under about 100 cm⁻¹ is damped by Grimme's formula. All the methods share these terms.", "rates": "Transition-state theory from the free reactants over each saddle, with Eckart's tunnelling. That is in series with their meeting, as hard spheres 5 Å across, and with the products' parting, by detailed balance with such a meeting (or for a single product, with its falling apart at kT/h). They're forward rates, in the limit of high pressure, with any complex in a steady state. An error of 10 kJ/mol changes one eightfold at 300 °C. The shared entropies' error can be tenfold too, and isn't in the spread."}, "known_errors": ["Against measurements on small molecules, ωB97M-V missed three of our five marks. Its reaction enthalpies are off by 7 kJ/mol on average (8%) in 27 cases with no transition metal, which passed, and by 20 (24%) in 14 with one, which missed. Its 16 rates of abstraction are off threefold on average, which passed. Its 12 other rates are off twentyfold, and their changes between like cases by 106%, which missed. The worst are its only two of transition metals: Ti(NMe2)4 with NH3 is ten million times too slow, for no known reason, and Fe(CO)4 with H2, which changes spin, 20,000 times too fast. Its 20 activation energies are off by 7 kJ/mol (42%), which missed. In that order CCSD(T), which lacks that Ti case, is off by 6%, 16%, elevenfold, eightfold and 21%. Four more cases have no calculated rate. Nearly all the rates are of silanes and germanes, and none is of Mo, W, Ru, Rh or Ir, nor of an exchange between centres, a silylation, an addition to an oxo or a transfer of O.", "In 47 random cases with a rate, most of them small, a separate search from other random starts gave one over ten times higher in 1 (2%), by 300,000 times, and over ten times lower in 2.", "DFT refines only the potential's lowest saddle for a stage, unless that fails. ", "No site's model was checked against a measurement on a surface. So a small difference between two sites may be chance."], "molecules": {"Hf(CH3O)(MeCp)2(CH3)": {"spin": "singlet", "reacting_bonds": ["Hf–C 2.27 Å, order 1.07"], "charges_e": ["Hf +0.56"], "dipole_D": 1.67, "symmetry_number": 1}, "SiH(NH2)3": {"spin": "singlet", "reacting_bonds": ["Si–H 1.49 Å, order 0.95"], "charges_e": ["Si +0.42"], "dipole_D": 1.11, "symmetry_number": 1}, "HfH(CH3O)(MeCp)2": {"spin": "singlet", "reacting_bonds": ["Hf–H 1.85 Å, order 0.96"], "charges_e": ["Hf +0.49"], "dipole_D": 2.37, "symmetry_number": 1}, "Si(CH3)(NH2)3": {"spin": "singlet", "reacting_bonds": ["Si–C 1.87 Å, order 1.12"], "charges_e": ["Si +0.45"], "dipole_D": 0.77, "symmetry_number": 1}}, "reaction_enthalpy_at_298_K_kJ_mol": {"ωB97M-V": -25.8, "PW6B95-D3(BJ)": -22.8, "PBE0-D3(BJ)": -28.4, "r²SCAN-D4": -26.4, "range": "5.6 kJ/mol, 22% of their mean size", "signs": "agree"}, "of_which_zero_point_kJ_mol": -1.4, "reaction_entropy_at_298_K_J_mol_K": 7.2, "ωB97M-V_reaction_free_energy_at_1_bar_kJ_mol": {"100 °C": -28.4, "200 °C": -29.0, "300 °C": -29.6, "400 °C": -30.2}, "paths": [{"whole_spin": "singlet", "tries": 272, "path": "The lowest found. A lower one may exist.", "stages": [{"saddle_between": "the reactants' complex and the products' complex, by descents on the potential, whose saddle is like this one", "imaginary_mode_cm-1": "91i", "enthalpy_over_the_free_reactants_at_298_K_kJ_mol": {"ωB97M-V": 90.5, "PW6B95-D3(BJ)": 77.0, "PBE0-D3(BJ)": 79.7, "r²SCAN-D4": 82.7, "range": "13.5 kJ/mol, 16% of their mean size", "signs": "agree"}, "of_which_zero_point_kJ_mol": 11.3, "entropy_at_298_K_J_mol_K": -213.4, "parting": ["Hf–C 2.75 Å, order 0.21", "Si–H 1.63 Å, order 0.44"], "forming": ["Hf–H 1.89 Å, order 0.46", "Si–C 1.99 Å, order 0.88"], "other_bonds_between_the_two": ["Hf–Si 3.16 Å, order 0.25"], "charge_on_the_first_reactants_atoms_e": 0.2, "structure_Å": "Hf 0.00 0.00 0.00; C 2.75 -0.06 0.04; H 3.85 -0.07 0.02; H 2.45 -1.01 -0.45; H 2.47 0.77 -0.62; C -1.99 -1.92 -2.16; H -2.72 -1.11 -2.26; H -2.52 -2.87 -2.36; H -1.23 -1.79 -2.94; C -1.38 -1.94 -0.79; C -0.11 -2.47 -0.42; H 0.61 -2.90 -1.11; C 0.06 -2.32 0.97; H 0.95 -2.57 1.54; C -1.10 -1.68 1.49; H -1.27 -1.40 2.53; C -1.99 -1.46 0.40; H -2.97 -1.00 0.46; C -0.55 2.61 -2.37; H -1.06 1.89 -3.01; H -0.95 3.62 -2.57; H 0.52 2.61 -2.64; C -0.72 2.26 -0.92; C -1.84 1.60 -0.35; H -2.73 1.28 -0.89; C -1.65 1.54 1.07; H -2.34 1.12 1.79; C -0.39 2.09 1.36; H 0.08 2.18 2.33; C 0.20 2.51 0.13; H 1.18 2.97 0.02; C 1.28 -0.59 -2.93; H 2.37 -0.39 -2.84; H 0.96 -0.20 -3.91; H 1.16 -1.69 -2.95; O 0.56 0.00 -1.90; N 1.91 0.20 3.73; H 1.39 1.03 3.99; H 1.40 -0.61 4.08; Si 2.44 0.09 2.01; H 0.84 0.03 1.69; N 3.17 -1.47 2.27; H 3.74 -1.92 1.57; H 3.45 -1.72 3.20; N 3.09 1.70 2.02; H 3.63 2.07 1.26; H 3.36 2.11 2.90"}], "lowest_complexes_found": [{"what": "the products' complex", "enthalpy_over_the_free_reactants_at_298_K_kJ_mol": {"ωB97M-V": -55.1, "PW6B95-D3(BJ)": -53.2, "PBE0-D3(BJ)": -58.1, "r²SCAN-D4": -52.3, "range": "5.8 kJ/mol, 11% of their mean size", "signs": "agree"}, "entropy_at_298_K_J_mol_K": -182.7, "parting": ["Hf–C 4.48 Å, order 0.00", "Si–H 3.72 Å, order 0.00"], "forming": ["Hf–H 1.85 Å, order 0.94", "Si–C 1.87 Å, order 1.14"], "charge_on_the_first_reactants_atoms_e": 0.14}]}], "rates": {"°C": [100, 200, 300, 400], "log10_rate_constant_cm3_per_molecule_and_s": {"ωB97M-V": [-30.3, -27.5, -25.7, -24.4], "PW6B95-D3(BJ)": [-28.4, -26.0, -24.5, -23.4], "PBE0-D3(BJ)": [-28.8, -26.3, -24.7, -23.6], "r²SCAN-D4": [-29.2, -26.7, -25.0, -23.8], "range": [1.9, 1.5, 1.2, 1.0]}, "ωB97M-V_log10_chance_per_collision": [-20.7, -18.0, -16.2, -15.0], "ωB97M-V_limited_at_300_°C_by": "a saddle", "ωB97M-V_tunnelling_factor_at_the_highest_saddle": [1.0, 1.0, 1.0, 1.0]}, "run_times": ["search over shapes, conformers and spins, with the learned potential OrbMol-v2, 2 runs (33 to 36 atoms): 269 to 297 s each on 16 vCPUs (AMD EPYC).", "ωB97X-D3(BJ) relaxations and vibrations, and single points in four functionals, in PySCF, 2 runs (33 to 36 atoms): 3,874 to 8,254 s each on 16 vCPUs (AMD EPYC).", "search over shapes, conformers and spins, with the learned potential OrbMol-v2, 2 runs (11 to 14 atoms): 30 to 54 s each on 4 vCPUs (AMD EPYC).", "ωB97X-D3(BJ) relaxations and vibrations, and single points in four functionals, in PySCF, 2 runs (11 to 14 atoms): 147 to 269 s each on 8 vCPUs (AMD EPYC).", "search for a reaction's path, with the learned potential OrbMol-v2 (47 atoms): 8,572 s on 16 vCPUs (AMD EPYC).", "ωB97X-D3(BJ) saddle search and vibrations, and single points in four functionals, in PySCF (47 atoms): 11,606 s on 32 vCPUs (AMD EPYC).", "ωB97X-D3(BJ) relaxation of a complex, its vibrations, and single points in four functionals, in PySCF (47 atoms): 20,946 s on 32 vCPUs (AMD EPYC).", "search for a reaction's path, with the learned potential OrbMol-v2 (47 atoms): 6,434 s on 32 vCPUs (AMD EPYC)."]}